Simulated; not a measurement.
{"formula": "Hf2Ir3In2", "space_group": "R-3m", "property": "orbital make-up of the electronic states", "method": {"name": "r²SCAN, with Löwdin's projections of the states", "program": "our DFT code", "known_error": "In our tests on 61 crystals, our DFT code and VASP agreed within 0.05 eV on a centre and 1 point on a share nine times in ten, but another choice of orbitals often changes a share by 10 to 60% of itself, and typically moves a centre by 0.1 eV, or by 0.3 for an early metal's d and 0.7 for a metal's p."}, "notes": ["Our DFT code projects the states on free atoms' orbitals, made orthogonal by Löwdin's method, and our own script averages over energy, so counts and shares are approximate.", "A shell's centre is the mean energy of the middle 80% of its filled states, over all its element's atoms, and its marks are the means around their 10% and 90% points. Its count includes its share of the bonds, so a formally empty shell has one too.", "Energies are from the Fermi level, and states are counted down to −12 eV, or −17 for Hf 5d, In 5s and In 5p. A shell may have gaps between its marks, so its centre is a mean and needn't be a level. Weight in a distant band can pull a mark far out, and the centre too.", "Densities of states are of both spins, and are converged to about 5%, except beside narrow peaks and in dips. Those at the Fermi level are averaged over about 0.1 eV, so beside a steep edge they take in its tail.", "The rest of the states lies in shells that aren't named, such as most elements' outer s, or in no orbital, as between the atoms. Most metals' empty p shells aren't projected on, so their neighbours' counts and shares take in part of that weight.", "These states are calculated without spin–orbit coupling, which would split Hf 5d, In 5p and Ir 5d."], "structure": {"cell": {"a": 4.57, "c": 21.852}, "sites": [["Hf", "6c", 0, 0, 0.3812], ["Ir", "3a", 0, 0, 0], ["Ir", "6c", 0, 0, 0.2571], ["In", "6c", 0, 0, 0.13]], "relaxed_in": "r²SCAN", "starting_structure": "a guess, made by putting other elements into another crystal's structure, and relaxing or resizing it with learned potentials"}, "values": {"filled_shells": {"Hf 5d": {"electrons_per_atom": 2.9, "centre_eV": -3.4, "lower_mark_eV": -5.8, "upper_mark_eV": -0.9}, "Ir 5d": {"electrons_per_atom": 8.0, "centre_eV": -3.16, "lower_mark_eV": -5.1, "upper_mark_eV": -1.5}, "In 5s": {"electrons_per_atom": 1.1, "centre_eV": -6.57, "lower_mark_eV": -8.9, "upper_mark_eV": -2.4}, "In 5p": {"electrons_per_atom": 2.2, "centre_eV": -3.66, "lower_mark_eV": -7.3, "upper_mark_eV": -0.8}}, "states_at_the_fermi_level_per_eV_per_atom": 0.25, "mean_states_per_eV_per_atom_in_ranges_from_the_fermi_level": {"−1.5 to 0 eV": 0.45, "−0.3 to 0 eV": 0.27, "0 to 0.3 eV": 0.28, "0 to 1.5 eV": 0.43}, "shares_at_the_fermi_level_percent": {"Ir 5d": 33, "Hf 5d": 24, "In 5p": 19, "In 5s": 4, "the rest": 20}, "states_at_the_fermi_level_per_eV_per_atom_of_its_element": {"Hf 5d": 0.21, "Ir 5d": 0.19, "In 5s": 0.035, "In 5p": 0.17}}, "ground_state": {"method": "r²SCAN", "program": "our DFT code", "energy_above_hull_meV_per_atom": 0, "magnetic_order": "none"}, "notes_on_the_results": {"notes": ["Within 1.5 eV of the Fermi level the density of states, per eV and atom and averaged over about 0.1 eV, is highest (0.83) at the lower end of that range. Within 1.5 eV of the Fermi level it is lowest (0.14) at +0.55 eV."]}, "run_times": {"this_property": ["Our DFT code, r²SCAN single point with density of states (7 atoms, 9×9×9 k-mesh, 17×17×17 k-mesh for the density of states): 27 s on 16 vCPUs (AMD EPYC)."]}}